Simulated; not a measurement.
{"property": "energy of slip along a plane", "host": "W", "host_structure": "bcc", "slip": "slip by 1/2[1 -1 1] on (1 1 0)", "series": ["The slip by 1/2[1 -1 1] on (1 1 0) in bcc crystals", "Slip in bcc W"], "definition": "It's the generalised stacking-fault energy: the excess over the perfect crystal, for each unit of area, as the crystal above a plane slips on that below. Its highest value is the unstable fault energy, and isn't a dislocation's Peierls barrier. On the straight path the atoms and the cell relax only along the normal. Its second half mirrors its first. No atom relaxes along the vector, and the plane keeps its smallest cell, so a lower route may exist.", "method": "r²SCAN, with plane waves and PAW, in a leaning periodic cell of 10 atoms with no vacuum, and one slip plane in its 22 Å. The learned potential PET-MAD mapped 121 shifts, up to 1.0 Å to either side of the straight path. It found no route over 4% lower, and r²SCAN's top fell by under 2% when it was shaken and freed sideways. The plane waves faded out smoothly about a cutoff of 330 eV, with Gaussian smearing of 0.2 eV, and energies are taken to zero width. It was relaxed on 17×17×2 (generalised) k-points, and its energy is on 31×31×4 (generalised). The DFT code's search for lower electronic states ran on each final structure, and included magnetic ones. PBEsol, RPBE and LDA repeated the highest points as single points on r²SCAN's structures, at 330, 330 and 330 eV. The structures were scaled by 0.995 for PBEsol, 1.009 for RPBE and 0.989 for LDA, which brings the pure host to that functional's own volume. There is no spin–orbit coupling, and no vibration or temperature. Neighbours are listed out to 3.35 Å, or to 1.22 times the nearest one's distance if that is more.", "known_errors": "The energy of slip hasn't been checked against measurements. Cells half as long again moved six curves' tops by 0.3% on average. A search on a wider grid, with about four times the points, found no lower unbroken path for any of 20 curves drawn at random.", "geometry_r2SCAN": {"vector_in_the_printed_cells_ang": [0.915, -2.587, 0.0], "its_length_ang": 2.744, "gap_between_the_atomic_planes_ang": 2.241}, "straight_path": {"highest_energy_mJ_per_m2": {"r2SCAN": 1942, "PBEsol": 1816, "RPBE": 1700, "LDA": 1814}, "agreement": "The methods agree on the sign. They span 242, or 13% of their mean size.", "its_share_of_the_vector": 0.5, "steepest_slope_r2SCAN_GPa": 23.13, "curve_r2SCAN": {"share_of_the_vector": [0.1, 0.2, 0.3, 0.4, 0.5], "energy_mJ_per_m2": [281, 882, 1445, 1816, 1942], "restoring_stress_GPa": [18.57, 22.75, 17.35, 9.17, 0.0], "expansion_along_the_normal_ang": [0.03, 0.09, 0.15, 0.18, 0.18], "shortest_distance_across_the_plane_ang": ["W–W 2.69", "W–W 2.70", "W–W 2.73", "W–W 2.76", "W–W 2.80"]}, "at_the_highest_point_r2SCAN": {"on_the_coarser_mesh_mJ_per_m2": 1923, "nearest_inequivalent_atoms": [{"element": "W", "height_ang": -3.46, "neighbours_ang": "2 W at 2.738, 6 W at 2.744, 2 W at 3.164, 4 W at 3.169", "bader_charge_e": 0.0}, {"element": "W", "height_ang": -1.22, "neighbours_ang": "6 W at 2.744, 2 W at 2.796, 4 W at 3.169", "bader_charge_e": 0.0}], "cell_ang": [[2.744, 0.0, 0.0], [-0.915, 2.587, 0.0], [0.457, -1.294, 22.59]], "atoms_ang": ["W 0.915 1.294 1.028", "W 0.000 0.000 3.271", "W 0.915 1.294 5.511", "W 0.000 0.000 7.745", "W 0.915 1.294 9.986", "W -0.457 1.294 12.422", "W 1.372 0.000 14.663", "W -0.457 1.294 16.897", "W 1.372 0.000 19.136", "W -0.457 1.294 21.379"]}}, "perfect_crystal_r2SCAN": {"space_group": "Im-3m (229)", "unstrained_cell_to_which_the_indices_refer": {"a_ang": 3.169, "b_ang": 3.169, "c_ang": 3.169, "alpha": 90.0, "beta": 90.0, "gamma": 90.0}, "bulk_modulus_at_fixed_shape_and_sites_GPa": 319, "atoms": [{"element": "W", "neighbours_ang": "8 W at 2.744, 6 W at 3.169", "bader_charge_e": 0.0}]}, "run_times": ["r²SCAN relaxation of the perfect crystal, in the DFT code (1 atoms): 11 s on 8 vCPUs (AMD EPYC).", "a search of paths of slip on the learned potential PET-MAD (6 atoms): 26 s on 16 vCPUs (AMD EPYC).", "r²SCAN single points of the perfect crystal, in the DFT code (10 atoms): 65 s on 8 vCPUs (AMD EPYC).", "r²SCAN relaxations and single points along a slip, in the DFT code, 2 runs (10 atoms): 184 to 634 s each on 16 vCPUs (AMD EPYC).", "PBEsol search for the perfect crystal's volume, in the DFT code (1 atoms): 5 s on 8 vCPUs (AMD EPYC).", "PBEsol single points on r²SCAN's structures, in the DFT code (10 atoms): 59 s on 16 vCPUs (AMD EPYC).", "RPBE search for the perfect crystal's volume, in the DFT code (1 atoms): 5 s on 8 vCPUs (AMD EPYC).", "RPBE single points on r²SCAN's structures, in the DFT code (10 atoms): 74 s on 16 vCPUs (AMD EPYC).", "LDA search for the perfect crystal's volume, in the DFT code (1 atoms): 5 s on 8 vCPUs (AMD EPYC).", "LDA single points on r²SCAN's structures, in the DFT code (10 atoms): 59 s on 16 vCPUs (AMD EPYC)."]}